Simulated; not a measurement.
{"formula": "FrGdTe2", "space_group": "R-3m", "property": "magnetic ground state among collinear orders", "method": {"name": "r²SCAN+rVV10", "program": "dft", "known_error": "On compounds whose moments are Gd's in our tests, it told rightly whether a magnet has a net moment or is an antiferromagnet in 74 of 88, and gave a net moment to 14 of the 68 antiferromagnets."}, "notes": ["The moments are spins alone, and a site's is that within a sphere whose radius is about 0.4 of its atom's shortest bond.", "The values with spin–orbit coupling rest on a further run, with no atom moved and the spins started along c. All the others leave it out.", "Nearly all the compounds of Fr from which the hull is built are copies of like elements' compounds, so a missing competing phase is likelier than usual.", "The gap in r²SCAN+rVV10 is typically 20 to 30% too narrow, by our tests.", "With spin–orbit coupling a gap in r²SCAN+rVV10 is usually too narrow, so it needn't be nearer the real one than the gap without.", "The nearest spins form triangles, whose three spins can't all be opposed. So a non-collinear order, which this search leaves out, may be lower."], "caution": "Some of these results are doubtful; see the notes after them.", "structure": {"cell": {"a": 4.547, "c": 27.097}, "sites": [["Fr", "3a", 0, 0, 0], ["Gd", "3b", 0, 0, 0.5], ["Te", "6c", 0, 0, 0.2296]], "relaxed_in": "r²SCAN+rVV10", "starting_structure": "a guess, made by putting other elements into another crystal's structure, with its cell estimated from like compounds, by learned potentials and a fit to DFT's volumes"}, "values": {"magnetic_order": "antiferromagnetic", "kind_of_order_is_decided_in_this_method": true, "net_moment_μB_per_formula_unit": 0.0, "site_moments_μB": {"Gd": [7.03, -7.03]}, "with_spin_orbit": {"sizes_of_spin_moments_μB": {"Gd": 7.0}}, "without_it_on_the_same_k_points": {"sizes_of_spin_moments_μB": {"Gd": 7.03}}, "list_of_orders": [{"order": "the ground state's order (spins opposed in 2/3 of the Gd–Gd pairs at 4.55 Å and 1/3 at 9.40 Å)", "energy_meV_per_magnetic_atom": -1.3}, {"order": "spins opposed in 2/3 of the Gd–Gd pairs at 4.55 Å and 2/3 at 9.40 Å", "energy_meV_per_magnetic_atom": -1.2}, {"order": "spins opposed in none of the Gd–Gd pairs at 4.55 Å and all at 9.40 Å", "energy_meV_per_magnetic_atom": -0.2}, {"order": "parallel spins", "energy_meV_per_magnetic_atom": 0}]}, "ground_state": {"method": "r²SCAN+rVV10", "program": "dft", "energy_above_hull_meV_per_atom": 0}, "notes_on_the_results": {"notes": ["By their coarse meshes of k-points, the list's energies can be several meV off.", "Spins are opposed in 2/3 of the Gd–Gd pairs at 4.55 Å. The spins form alternating (101) layers, 3.9 Å apart.", "This is the lowest state found from four collinear starts. The list's distances and energies, per Gd, are from rougher runs with fewer k-points, on the structure relaxed from parallel spins. With the two compared states relaxed and with the full k-points, this state lies 1.3 meV per Gd below parallel spins."]}}